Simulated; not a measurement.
{"material": "amorphous Si₅₅Y₃₀La₁₅ oxynitride with 36% N", "family": "silicate, aluminate and oxynitride glasses", "design": {"Al": 0, "Mg": 0, "Sr": 0, "La": 15, "Y": 30, "Sc": 0, "Ta": 0, "Ti": 0, "nitrogen": 36}, "nominal_atomic_percent": {"Si": 21.96, "Y": 11.98, "La": 5.99, "O": 38.44, "N": 21.62}, "method": "One small cell of this glass, which a learned potential quenched from the melt. r²SCAN in the DFT code relaxed the atoms without spin, in a cell whose volume the potential had set, and HSE06 was run on the result. A gap lies between a cell's highest filled and lowest empty levels at Γ, so tail and defect states count. The formation energy is from the elements' crystals and O₂ and N₂ molecules, with no correction. The quench is many orders of magnitude faster than any real melt's, and the glass has no hydrogen or pores, so a deposited film may be denser or lighter. This composition may crystallise, unmix or lose nitrogen when it is really melted.", "check_against_measurements": "None of these values has been checked against measurements.", "atoms_in_the_cell": {"La": 5, "N": 18, "O": 30, "Si": 18, "Y": 9}, "shows_crystalline_order": false, "formation_energy_ev_per_atom": -2.565, "r2scan_gap_ev": 3.314, "hse06_gap_ev": 4.48, "relaxation": {"converged": true, "steps": 9, "energy_change_ev": -0.172, "largest_force_left_ev_per_angstrom": 0.04}, "structure_from_the_learned_potential": {"cubic_cell_side_angstrom": 10.256, "positions_angstrom": {"La": [[2.273, 4.654, 6.401], [5.367, 10.147, 10.207], [9.476, 5.133, 9.38], [6.335, 9.869, 5.883], [1.054, 2.955, 3.025]], "N": [[2.563, 1.003, 2.678], [2.888, 7.561, 9.639], [2.436, 9.445, 6.693], [2.217, 6.901, 4.908], [0.204, 5.505, 3.178], [4.775, 6.126, 3.726], [7.472, 1.299, 4.39], [8.806, 2.039, 9.198], [2.43, 6.628, 2.067], [1.506, 9.168, 0.998], [0.679, 1.68, 0.741], [4.794, 4.062, 5.996], [3.949, 6.818, 7.148], [0.147, 8.24, 3.652], [10.009, 0.413, 4.451], [7.77, 9.076, 3.357], [8.024, 7.008, 7.956], [7.174, 8.381, 0.375]], "O": [[4.028, 3.358, 1.21], [8.792, 3.391, 1.356], [8.49, 0.773, 1.596], [6.004, 3.741, 3.385], [2.713, 4.439, 3.905], [1.043, 1.034, 7.968], [2.766, 4.922, 8.652], [5.088, 5.752, 9.375], [6.219, 2.205, 10.023], [7.141, 5.746, 1.794], [9.725, 6.269, 5.555], [9.063, 1.803, 6.631], [10.188, 6.735, 0.704], [3.564, 1.954, 7.489], [6.74, 9.464, 8.211], [1.143, 4.483, 0.814], [4.831, 1.383, 5.295], [9.483, 3.133, 4.44], [0.407, 7.162, 7.685], [6.276, 2.063, 7.394], [9.319, 9.07, 9.276], [0.465, 3.56, 7.955], [7.255, 4.188, 8.683], [3.086, 0.846, 10.191], [4.268, 8.561, 1.516], [6.949, 5.405, 5.176], [5.928, 0.607, 2.247], [8.828, 8.654, 5.941], [4.408, 8.725, 5.115], [1.962, 1.681, 5.485]], "Si": [[9.289, 7.285, 6.818], [9.204, 9.169, 4.363], [9.264, 1.972, 0.679], [0.508, 6.746, 4.314], [4.895, 2.451, 6.505], [7.159, 2.541, 8.75], [2.81, 7.981, 1.019], [7.78, 8.447, 9.03], [1.958, 0.558, 1.135], [9.009, 1.667, 4.982], [2.341, 0.92, 6.848], [3.645, 6.344, 8.788], [5.519, 4.833, 4.551], [0.93, 5.859, 1.68], [3.309, 7.972, 6.069], [7.421, 0.482, 2.912], [3.122, 6.032, 3.568], [9.991, 2.092, 7.92]], "Y": [[1.86, 9.866, 4.239], [1.237, 8.889, 8.768], [8.244, 4.648, 3.376], [4.523, 2.082, 3.098], [6.176, 5.705, 7.339], [2.508, 3.089, 9.953], [5.88, 4.326, 0.702], [6.142, 7.613, 2.326], [9.373, 8.725, 1.318]]}}, "structure_relaxed_by_dft": {"cubic_cell_side_angstrom": 10.256, "positions_angstrom": {"La": [[2.308, 4.769, 6.409], [5.348, 10.102, 10.195], [9.48, 5.154, 9.389], [6.403, 9.938, 5.907], [1.105, 2.958, 3.02]], "N": [[2.566, 1.005, 2.646], [2.925, 7.601, 9.65], [2.494, 9.442, 6.684], [2.246, 6.964, 4.886], [0.199, 5.496, 3.181], [4.782, 6.135, 3.7], [7.495, 1.429, 4.295], [8.774, 2.011, 9.183], [2.44, 6.605, 2.056], [1.496, 9.149, 1.03], [0.683, 1.682, 0.726], [4.793, 4.072, 5.979], [3.899, 6.763, 7.164], [0.114, 8.221, 3.638], [9.999, 0.42, 4.398], [7.762, 9.115, 3.39], [8.016, 7.019, 7.939], [7.152, 8.366, 0.376]], "O": [[3.965, 3.337, 1.234], [8.789, 3.367, 1.351], [8.492, 0.751, 1.559], [5.943, 3.748, 3.326], [2.71, 4.468, 3.938], [1.029, 1.021, 7.911], [2.733, 4.932, 8.698], [5.073, 5.737, 9.387], [6.203, 2.253, 10.047], [7.151, 5.752, 1.852], [9.757, 6.292, 5.583], [9.026, 1.747, 6.611], [10.193, 6.719, 0.713], [3.513, 2.001, 7.466], [6.743, 9.46, 8.214], [1.122, 4.467, 0.823], [4.833, 1.374, 5.32], [9.586, 3.16, 4.504], [0.414, 7.177, 7.723], [6.231, 2.069, 7.435], [9.315, 9.062, 9.286], [0.423, 3.543, 7.949], [7.274, 4.203, 8.66], [3.06, 0.807, 10.154], [4.256, 8.558, 1.567], [6.943, 5.384, 5.136], [5.937, 0.575, 2.225], [8.86, 8.681, 5.955], [4.599, 8.641, 5.24], [1.982, 1.621, 5.41]], "Si": [[9.306, 7.31, 6.831], [9.209, 9.174, 4.365], [9.262, 1.955, 0.654], [0.505, 6.743, 4.31], [4.867, 2.467, 6.508], [7.137, 2.567, 8.774], [2.81, 7.979, 1.04], [7.78, 8.448, 9.045], [1.949, 0.536, 1.118], [9.033, 1.699, 4.95], [2.337, 0.91, 6.8], [3.627, 6.336, 8.823], [5.511, 4.831, 4.511], [0.936, 5.846, 1.685], [3.368, 7.992, 6.09], [7.436, 0.502, 2.884], [3.13, 6.046, 3.564], [9.964, 2.068, 7.898]], "Y": [[1.827, 9.834, 4.175], [1.247, 8.921, 8.785], [8.243, 4.575, 3.373], [4.53, 2.021, 3.101], [6.16, 5.706, 7.34], [2.49, 3.057, 9.93], [5.826, 4.334, 0.79], [6.139, 7.619, 2.367], [9.347, 8.708, 1.334]]}}, "run_times": ["a learned potential's quench at 7 K/ps in LAMMPS, 4 melts to a run, 4 runs (398 to 401 atoms): 4,112 to 4,558 s each on 4 vCPUs (AMD EPYC).", "a learned potential's quench of 6 small cells in LAMMPS (80 atoms): 218 s on 4 vCPUs (AMD EPYC).", "r²SCAN relaxation, 6 runs (78 to 80 atoms): 32 to 133 s each on 16 vCPUs (AMD EPYC, Intel Xeon).", "r²SCAN single point, 6 runs (78 to 80 atoms): 7 to 25 s each on 16 vCPUs (AMD EPYC, Intel Xeon).", "HSE06 single point, 6 runs (78 to 80 atoms): 14 to 45 s each on 16 vCPUs (AMD EPYC, Intel Xeon)."]}